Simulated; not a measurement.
{"material": "I4/mcm W₂B(211) on C2/m GaTe(20-1)", "family": "metals on semiconductors and insulators", "design": {"substrate": "GaTe", "film": "W2B", "fit": 1}, "method": "One abrupt interface between two stoichiometric slabs in vacuum, at 0 K, with the film strained to the substrate. Indices are on the axes of each space group's standard setting. Each crystal was relaxed beforehand in r²SCAN+rVV10 in VASP. The learned potential PET-MAD ranked its faces and endings, and with D3 chose the arrangement, and but for magnetic metals and some other magnets set the film's thinning and inner displacements and each slab's far face, which DFT holds as they are. r²SCAN+rVV10 in our DFT code (PAW, 480 eV, dipole correction) relaxed up to 6 Å on each side of the interface, and the same atoms of each slab alone, for up to three pairs of endings. The values are those of the pair with the highest work of separation less the cost of its two cuts, which is the potential's less what the bare slabs gain in DFT. Band edges are those of the unstrained bulk crystals in HSE06, plus any spin–orbit shift from r²SCAN in VASP, lined up by the atoms' potentials in each slab's middle, and followed to the interface along any field there.", "check_against_measurements": {"summary": "The barriers were compared with published measurements on 249 pairs, whatever face was measured and with a pair's two barriers related by its measured gap, and were 0.45 eV off for electrons and 0.53 for holes (root mean square), with the largest misses on wide gaps. Their differences between two substrates under one metal beat predicting none, though for electrons only narrowly without the gaps of over 5 eV, but those between two metals on one substrate didn't: they were 0.44 eV off against 0.38, though 70% of those measured at 0.2 eV or more had the right sign. The works were compared with those of 62 pairs, mostly from liquid drops on ceramics or glass and then raised by 28% (the median by which the solid metals' calculated surface energies exceed their liquids' measured surface tensions), and were 0.76 J/m² too high on average, most of all on nitrides, SiC and diamond, and their differences were worse than predicting none (1.04 against 0.54 J/m²). The dipole is unchecked. Where two metals' barriers were calculated to differ by 0.65 eV or more, the measured difference was typically a third of that, so a ranking of metals is the calculation's, and may not hold in real contacts. The 25 electron barriers that were calculated at 0.6 eV or less, with 1.5 eV or more for holes, were 0.5 eV too low on average. About a fifth of the library was added after this comparison: most of its magnets, ordered alloys and semimetals, every crystal of over 24 atoms, and those with Pr, Nd or a noble gas. Eleven electron barriers with those metals, seven of them Cr's, were then 0.77 eV off, or 0.43 without Cr on BN, which was 2.2 eV too low. Three more were stopped unfinished.", "properties": {"electron barrier": {"bar": "missed, with an error in a change of substrate of 0.63 eV, against a bar of 0.40 and 1.31 for predicting no change", "least_change_taken_as_resolved": "0.65 eV"}, "hole barrier": {"bar": "missed, with an error in a change of substrate of 0.80 eV, against a bar of 0.40 and 1.71 for predicting no change", "least_change_taken_as_resolved": "0.8 eV"}}, "failed": {"a barrier's change between two metals on one substrate": "an error of 0.44 eV, against a bar of 0.40 and 0.38 for predicting no change", "work of separation": "an error in a change of 1.04 J/m², against a bar of 0.45 and 0.54 for predicting no change"}}, "known_limit": "Against measurements of liquid metals on crystals with a gap, this method's works of separation did worse than predicting no change. They are those of ideal, clean faces, and can be many times the measured ones, above all on diamond, SiC and nitrides. Our DFT code often warns that a k-mesh, which is shifted off Γ, lacks the crystal's symmetry. For 107 bulk crystals with that warning, the HSE06 gaps were within 0.1 eV of VASP's. Its effect on the slabs is untested.", "warnings": ["Nothing tests how far the two crystals would react in time, or whether this interface could be grown. Other faces, endings or oxygen contents can give very different values."], "caution": "Some of these results are doubtful; see the notes after them.", "substrate": {"formula": "GaTe", "space_group": "C2/m", "lattice_lengths_A": [17.613, 4.071, 10.493], "face": "(20-1)", "cells_in_the_ending": 1, "outer_planes_before_relaxing": "Te, Te₂ at 0.8 Å, Ga₂ at 1.5 Å, Ga at 2.4 Å", "on_the_relaxed_bare_face": "each element's outermost atom lies at a depth of 0.0 Å for Te and 1.3 Å for Ga", "hse06_gap_eV": 1.65, "r2scan_rvv10_gap_without_spin_orbit_coupling_eV": 1.33, "spin_orbit_coupling_included": true, "bare_ionisation_energy_eV": 5.04, "bare_electron_affinity_eV": 3.39}, "film": {"formula": "W2B", "space_group": "I4/mcm", "lattice_lengths_A": [5.542, 5.542, 4.753], "face": "(211)", "cells_in_the_ending": 1, "outer_planes_before_relaxing": "WB, W₂ at 0.5 Å, WB at 1.0 Å, WB at 2.3 Å", "on_the_relaxed_bare_face": "each element's outermost atom lies at a depth of 0.0 Å for B and 0.3 Å for W", "note": "The lattice lengths are the unstrained crystal's, and the bare levels the strained film's.", "bare_work_function_eV": 4.94}, "fit": "3 cells of W₂B(211) on 2 of GaTe(20-1), with [11-3] along [010], in 96.4 Å² and 180 atoms; the film is strained by +0.2% and −3.4% in the plane and +1.3% along its normal", "values": {"electron_barrier_eV": 1.36, "hole_barrier_eV": 0.29, "work_of_separation_J_per_m2": 1.17, "shortest_distance_across_A": 2.78, "interface_dipole_eV": 0.19}, "standard_errors": {}, "definitions": {"electron_barrier_eV": "The substrate's conduction edge less the Fermi level.", "hole_barrier_eV": "The Fermi level less the substrate's valence edge.", "work_of_separation_J_per_m2": "The energy to part the interface into two relaxed slabs, with the film still strained.", "shortest_distance_across_A": "The shortest distance between an atom of the substrate and one of the film.", "interface_dipole_eV": "How far joining raises the film's levels against the substrate's, from where a common vacuum level puts them."}, "search": ["the learned potential PET-MAD, with D3's dispersion, relaxed 32 placings, and has a work of separation of 1.25 J/m² for this one", "GaTe ends, before relaxing and in one cell of its face, in Te, Te₂ at 0.8 Å, Ga₂ at 1.5 Å, Ga at 2.4 Å", "W₂B ends, before relaxing and in one cell of its face, in WB, W₂ at 0.5 Å, WB at 1.0 Å, WB at 2.3 Å"], "other_endings": [], "bonding": "shortest distance across 2.78 Å (W–Te, the film's atom first); contacts within 1.17 times their covalent radii and 0.7 Å of both atoms' shortest: W–Te 15.6 per nm² at 2.78–3.01 Å", "structure": {"cell_A": [[-8.142, 0.0, 0.0], [2.036, -11.842, 0.0], [0.0, 0.0, 48.0]], "symbols": "Te Te Te Ga Ga Ga Ga Ga Ga Te Te Te Te Te Te Ga Ga Ga Ga Ga Ga Te Te Te Te Te Te Ga Ga Ga Ga Ga Ga Te Te Te Te Te Te Ga Ga Ga Ga Ga Ga Te Te Te Te Te Te Ga Ga Ga Ga Ga Ga Te Te Te Te Te Te Ga Ga Ga Ga Ga Ga Te Te Te B W W W W B B W W W W B B W W W W B B W W W W B B W W W W B B W W W W B B W W W W B B W W W W B B W W W W B B W W W W B B W W W W B B W W W W B B W W W W B B W W W W B B W W W W B B W W W W B B W W W W B B W W W W B", "substrate_atoms": 72, "positions_from_the_learned_potential_A": [[-6.11, -2.72, 6.85], [-6.11, -10.89, 7.58], [-0.0, -6.37, 7.68], [-0.0, -1.63, 8.2], [-6.11, -4.82, 8.47], [-0.01, -10.27, 9.21], [-0.0, -7.94, 9.87], [0.0, -1.55, 10.62], [-6.11, -4.72, 10.88], [-6.11, -0.01, 11.39], [-6.11, -7.31, 11.5], [-0.0, -3.64, 12.24], [-6.11, -10.0, 14.39], [-0.0, -6.33, 15.13], [-6.11, -1.79, 15.24], [-0.0, -8.92, 15.74], [0.0, -0.24, 16.02], [-6.11, -5.72, 16.76], [-6.11, -3.38, 17.42], [-0.0, -8.85, 18.16], [0.0, -0.17, 18.44], [-6.11, -7.3, 18.93], [-0.0, -2.76, 19.05], [-0.0, -10.94, 19.78], [0.0, -5.45, 21.93], [-6.11, -1.78, 22.67], [-6.09, -9.25, 22.51], [-6.12, -4.35, 23.31], [0.03, -7.74, 23.31], [-0.03, -1.25, 24.4], [-5.75, -10.71, 24.98], [-5.67, -4.53, 25.73], [0.28, -7.91, 25.73], [0.57, -3.46, 27.55], [0.17, -10.43, 26.59], [-5.66, -6.95, 26.87], [-2.04, -2.72, 6.85], [-2.04, -10.89, 7.58], [-4.07, -6.37, 7.68], [-4.07, -1.63, 8.2], [-2.04, -4.82, 8.47], [-4.08, -10.27, 9.21], [-4.07, -7.94, 9.87], [-4.07, -1.55, 10.62], [-2.04, -4.72, 10.88], [-2.04, -0.01, 11.39], [-2.04, -7.31, 11.5], [-4.07, -3.64, 12.24], [-2.04, -10.0, 14.39], [-4.07, -6.33, 15.13], [-2.04, -1.79, 15.24], [-4.07, -8.92, 15.74], [-4.07, -0.24, 16.02], [-2.04, -5.72, 16.76], [-2.04, -3.38, 17.42], [-4.07, -8.85, 18.16], [-4.07, -0.17, 18.44], [-2.04, -7.3, 18.93], [-4.07, -2.76, 19.05], [-4.07, -10.94, 19.78], [-4.07, -5.45, 21.93], [-2.04, -1.78, 22.67], [-1.93, -9.25, 22.44], [-2.02, -4.45, 23.38], [-3.97, -7.72, 23.28], [-4.08, -1.02, 24.31], [-2.15, -10.47, 25.04], [-1.34, -3.18, 25.37], [-4.1, -8.84, 25.42], [-3.78, -2.81, 26.59], [-3.64, -11.36, 27.59], [-1.6, -7.17, 27.54], [-0.0, -5.35, 41.15], [-3.89, -4.85, 40.95], [-6.67, -3.63, 40.79], [-1.29, -3.47, 40.66], [-6.12, -6.27, 40.45], [-7.82, -1.72, 40.62], [-2.21, -2.07, 39.0], [-0.01, -5.42, 38.83], [-2.76, -4.25, 38.61], [-5.53, -4.12, 38.55], [-0.1, -2.93, 38.22], [-6.07, -6.31, 38.06], [-0.2, -6.64, 36.82], [-4.19, -6.03, 36.69], [-6.94, -4.82, 36.34], [-1.49, -4.8, 36.3], [-6.27, -7.5, 35.94], [-0.16, -2.97, 35.76], [-2.25, -3.28, 34.66], [-0.21, -6.65, 34.48], [-0.9, -1.47, 34.12], [-5.64, -5.38, 34.08], [-0.25, -4.17, 33.75], [-6.27, -7.52, 33.61], [-6.51, -3.9, 32.37], [-2.3, -3.32, 32.21], [-7.09, -6.08, 31.9], [-7.77, -2.01, 31.83], [-4.41, -4.78, 31.6], [-0.18, -4.19, 31.42], [-2.67, -4.54, 29.96], [-6.41, -3.97, 30.03], [-1.11, -2.77, 29.76], [-5.82, -6.61, 29.61], [-0.5, -5.37, 29.42], [-4.37, -4.84, 29.32], [-6.11, -1.41, 41.15], [-1.85, -0.9, 40.95], [-2.6, -11.52, 40.79], [-5.36, -11.36, 40.66], [-4.09, -2.33, 40.45], [-3.74, -9.61, 40.62], [-6.29, -9.96, 39.0], [-6.12, -1.47, 38.83], [-0.73, -0.31, 38.61], [-3.49, -0.18, 38.55], [-4.17, -10.82, 38.22], [-4.03, -2.37, 38.06], [-6.3, -2.69, 36.82], [-2.16, -2.08, 36.69], [-4.91, -0.88, 36.34], [-7.6, -0.85, 36.3], [-4.23, -3.55, 35.94], [-4.23, -10.87, 35.76], [1.83, -11.17, 34.66], [-6.32, -2.7, 34.48], [-4.97, -9.37, 34.12], [-3.6, -1.43, 34.07], [-6.35, -0.22, 33.74], [-4.23, -3.56, 33.6], [-2.44, -11.79, 32.36], [1.76, -11.22, 32.22], [-5.03, -2.13, 31.86], [-3.7, -9.91, 31.81], [-2.38, -0.83, 31.57], [-6.29, -0.24, 31.4], [-0.64, -0.59, 29.93], [-4.39, -0.01, 30.0], [-5.2, -10.66, 29.75], [-3.79, -2.66, 29.54], [-6.64, -1.45, 29.41], [-2.34, -0.88, 29.28], [-2.04, -9.3, 41.15], [-5.92, -8.79, 40.95], [-0.57, -7.57, 40.79], [-3.32, -7.42, 40.66], [-0.02, -10.22, 40.45], [-1.71, -5.67, 40.62], [-4.25, -6.02, 39.0], [-2.04, -9.37, 38.83], [-4.8, -8.2, 38.61], [0.58, -8.07, 38.55], [-2.13, -6.87, 38.22], [0.04, -10.26, 38.06], [-2.23, -10.59, 36.82], [-6.23, -9.98, 36.69], [-0.84, -8.77, 36.34], [-3.53, -8.74, 36.3], [-0.16, -11.45, 35.94], [-2.2, -6.92, 35.76], [-4.28, -7.23, 34.66], [-2.24, -10.59, 34.48], [-2.94, -5.42, 34.12], [0.46, -9.33, 34.07], [-2.28, -8.12, 33.74], [-0.17, -11.46, 33.59], [-0.42, -7.85, 32.35], [-4.34, -7.28, 32.22], [-0.96, -10.03, 31.86], [-1.67, -5.96, 31.83], [-6.46, -8.73, 31.58], [-2.21, -8.14, 31.4], [-4.7, -8.5, 29.97], [-0.33, -7.9, 30.0], [-3.15, -6.72, 29.77], [0.27, -10.54, 29.52], [-2.55, -9.33, 29.37], [-6.42, -8.78, 29.32]], "relaxed_positions_A": [[-6.11, -2.72, 6.85], [-6.11, -10.89, 7.58], [-0.0, -6.37, 7.68], [-0.0, -1.63, 8.2], [-6.11, -4.82, 8.47], [-0.01, -10.27, 9.21], [-0.0, -7.94, 9.87], [0.0, -1.55, 10.62], [-6.11, -4.72, 10.88], [-6.11, -0.01, 11.39], [-6.11, -7.31, 11.5], [0.0, -3.64, 12.24], [-6.11, -10.0, 14.39], [0.0, -6.33, 15.13], [-6.11, -1.79, 15.24], [0.0, -8.92, 15.74], [0.0, -0.24, 16.02], [-6.11, -5.72, 16.76], [-6.11, -3.38, 17.42], [0.0, -8.85, 18.16], [0.0, -0.17, 18.44], [-6.11, -7.3, 18.93], [0.0, -2.76, 19.05], [0.0, -10.94, 19.78], [0.0, -5.45, 21.93], [-6.11, -1.78, 22.67], [-6.12, -9.27, 22.47], [-6.12, -4.35, 23.29], [0.04, -7.74, 23.31], [-0.03, -1.2, 24.37], [-5.79, -10.66, 24.97], [-5.66, -4.51, 25.69], [0.28, -7.91, 25.73], [0.62, -3.4, 27.54], [0.14, -10.43, 26.6], [-5.69, -6.9, 26.88], [-2.04, -2.72, 6.85], [-2.04, -10.89, 7.58], [-4.07, -6.37, 7.68], [-4.07, -1.63, 8.2], [-2.04, -4.82, 8.47], [-4.08, -10.27, 9.21], [-4.07, -7.94, 9.87], [-4.07, -1.55, 10.62], [-2.04, -4.72, 10.88], [-2.04, -0.01, 11.39], [-2.04, -7.31, 11.5], [-4.07, -3.64, 12.24], [-2.04, -10.0, 14.39], [-4.07, -6.33, 15.13], [-2.04, -1.79, 15.24], [-4.07, -8.92, 15.74], [-4.07, -0.24, 16.02], [-2.04, -5.72, 16.76], [-2.04, -3.38, 17.42], [-4.07, -8.85, 18.16], [-4.07, -0.17, 18.44], [-2.04, -7.3, 18.93], [-4.07, -2.76, 19.05], [-4.07, -10.94, 19.78], [-4.07, -5.45, 21.93], [-2.04, -1.78, 22.67], [-1.94, -9.25, 22.45], [-2.02, -4.46, 23.36], [-4.02, -7.75, 23.25], [-4.1, -1.01, 24.32], [-2.15, -10.46, 25.03], [-1.36, -3.19, 25.35], [-4.11, -8.82, 25.45], [-3.8, -2.8, 26.59], [-3.62, -11.29, 27.59], [-1.63, -7.13, 27.53], [0.03, -5.33, 41.19], [-3.85, -4.82, 41.0], [-6.64, -3.6, 40.84], [-1.26, -3.44, 40.71], [-6.09, -6.25, 40.5], [-7.78, -1.69, 40.66], [-2.18, -2.04, 39.05], [0.02, -5.39, 38.88], [-2.73, -4.23, 38.66], [-5.49, -4.1, 38.6], [-0.07, -2.9, 38.27], [-6.04, -6.29, 38.1], [-0.16, -6.61, 36.87], [-4.16, -6.0, 36.73], [-6.91, -4.8, 36.39], [-1.46, -4.77, 36.35], [-6.24, -7.47, 35.99], [-0.13, -2.95, 35.81], [-2.21, -3.25, 34.71], [-0.18, -6.62, 34.53], [-0.89, -1.43, 34.16], [-5.62, -5.38, 34.12], [-0.22, -4.13, 33.74], [-6.31, -7.51, 33.62], [-6.44, -3.87, 32.41], [-2.3, -3.31, 32.27], [-7.07, -6.03, 31.93], [-7.75, -1.99, 31.86], [-4.38, -4.75, 31.62], [-0.2, -4.18, 31.4], [-2.65, -4.53, 29.91], [-6.42, -3.95, 30.03], [-1.11, -2.75, 29.79], [-5.82, -6.59, 29.64], [-0.49, -5.35, 29.4], [-4.38, -4.8, 29.35], [-6.08, -1.38, 41.19], [-1.82, -0.87, 41.0], [-2.57, -11.49, 40.84], [-5.33, -11.34, 40.71], [-4.06, -2.3, 40.5], [-3.71, -9.59, 40.66], [-6.25, -9.94, 39.05], [-6.08, -1.44, 38.88], [-0.7, -0.28, 38.66], [-3.46, -0.15, 38.6], [-4.14, -10.79, 38.27], [-4.0, -2.34, 38.1], [-6.27, -2.67, 36.87], [-2.13, -2.06, 36.73], [-4.87, -0.85, 36.39], [-7.57, -0.82, 36.35], [-4.2, -3.53, 35.99], [-4.2, -10.84, 35.81], [1.86, -11.15, 34.71], [-6.28, -2.67, 34.53], [-4.95, -9.32, 34.16], [-3.59, -1.43, 34.11], [-6.32, -0.19, 33.73], [-4.26, -3.55, 33.62], [-2.36, -11.76, 32.41], [1.76, -11.21, 32.28], [-5.02, -2.08, 31.9], [-3.69, -9.89, 31.85], [-2.35, -0.81, 31.59], [-6.32, -0.22, 31.38], [-0.63, -0.58, 29.83], [-4.39, 0.01, 30.01], [-5.21, -10.64, 29.78], [-3.79, -2.63, 29.57], [-6.63, -1.43, 29.4], [-2.35, -0.85, 29.3], [-2.01, -9.28, 41.19], [-5.89, -8.77, 41.0], [-0.53, -7.55, 40.84], [-3.29, -7.39, 40.71], [0.02, -10.2, 40.5], [-1.68, -5.64, 40.66], [-4.22, -5.99, 39.05], [-2.01, -9.34, 38.88], [-4.77, -8.17, 38.66], [0.61, -8.05, 38.6], [-2.1, -6.85, 38.27], [0.07, -10.24, 38.1], [-2.2, -10.56, 36.87], [-6.2, -9.95, 36.73], [-0.8, -8.74, 36.39], [-3.5, -8.72, 36.35], [-0.13, -11.42, 35.99], [-2.17, -6.89, 35.81], [-4.25, -7.2, 34.71], [-2.21, -10.57, 34.53], [-2.92, -5.38, 34.17], [0.48, -9.33, 34.12], [-2.26, -8.08, 33.74], [-0.21, -11.45, 33.61], [-0.35, -7.81, 32.4], [-4.35, -7.26, 32.28], [-0.95, -9.98, 31.9], [-1.66, -5.94, 31.86], [-6.44, -8.71, 31.62], [-2.23, -8.13, 31.39], [-4.67, -8.49, 29.97], [-0.33, -7.86, 30.01], [-3.16, -6.69, 29.82], [0.27, -10.52, 29.57], [-2.53, -9.31, 29.4], [-6.43, -8.75, 29.35]], "largest_force_eV_per_A": 0.058}, "notes_on_the_results": {"warnings": ["The joined cell has rearranged, moving an atom of Te in GaTe by 1.7 Å, and another search could end elsewhere.", "The crystals have begun to react or mix, and the values include that. These atoms have lost at least half of their shortest bonds to their own crystal, and are bonded to the other: 1 Te of GaTe (from Ga to W)."]}, "run_times": ["structure search with the learned potential PET-MAD and D3 (180 atoms): 341 s on 16 vCPUs (AMD EPYC).", "r²SCAN+rVV10 potentials and edges of a bulk crystal in our DFT code (12 atoms): 12 s on 16 vCPUs (Intel Xeon).", "HSE06 band edges of a bulk crystal in our DFT code (12 atoms): 23 s on 16 vCPUs (Intel Xeon).", "r²SCAN+rVV10 relaxation of a slab in our DFT code, 3 runs (72 to 180 atoms): 58 to 863 s each on 16 vCPUs (AMD EPYC, Intel Xeon).", "r²SCAN+rVV10 single point of a slab in our DFT code (180 atoms): 244 s on 60 vCPUs (AMD EPYC).", "r²SCAN+rVV10 single point of a slab in our DFT code, 2 runs (72 to 108 atoms): 106 to 282 s each on 16 vCPUs (AMD EPYC, Intel Xeon)."]}